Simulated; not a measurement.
{"material": "P6₃mc BeO(0001)A on Pnma LaGaO₃(110)", "family": "junctions of semiconductors and insulators", "design": {"substrate": "LaGaO3", "film": "BeO", "fit": 1}, "method": "One abrupt interface between two stoichiometric slabs in vacuum, at 0 K, with the film strained to the substrate. Indices are on the axes of each space group's standard setting. Each crystal was relaxed beforehand in r²SCAN+rVV10 in VASP. The learned potential PET-MAD ranked its faces and endings, and with D3 chose the arrangement, and but for magnetic metals and some other magnets set the film's thinning and inner displacements and each slab's far face, which DFT holds as they are. r²SCAN+rVV10 in our DFT code (PAW, 480 eV, dipole correction) relaxed up to 6 Å on each side of the interface, and the same atoms of each slab alone, for up to three pairs of endings. The values are those of the pair with the highest work of separation less the cost of its two cuts, which is the potential's less what the bare slabs gain in DFT. Band edges are those of the unstrained bulk crystals in HSE06, plus any spin–orbit shift from r²SCAN in VASP, lined up by the atoms' potentials in each slab's middle, and followed to the interface along any field there.", "check_against_measurements": {"summary": "The valence offsets were compared with published measurements on 103 pairs, whatever face was measured, and the conduction offsets on 40, many of them derived from measured gaps. They were 0.91 and 0.93 eV off (root mean square). Half of the valence offsets were within 0.38 eV, but 19 missed by over 1 eV, and the worst by 3.9 eV. Sorted afterwards, those with a face that is said to be made neutral by a partly filled plane, or with a warning of a field, did no better than predicting no change, and those with a gap of over 6 eV were about 1.2 eV off. The work and the dipole are unchecked. About a fifth of the library was added after this comparison: most of its magnets, ordered alloys and semimetals, every crystal of over 24 atoms, and those with Pr, Nd or a noble gas.", "properties": {"valence offset": {"bar": "missed, with a mean error in a change of 0.92 eV, against a bar of 0.35 and 1.76 for predicting no change", "least_change_taken_as_resolved": "0.95 eV"}, "conduction offset": {"bar": "missed, with a mean error in a change of 0.70 eV, against a bar of 0.35 and 1.42 for predicting no change", "least_change_taken_as_resolved": "0.95 eV"}}}, "warnings": ["Nothing tests how far the two crystals would react in time, or whether this interface could be grown. Other faces, endings or oxygen contents can give very different values."], "caution": "Some of these results are doubtful; see the notes after them.", "substrate": {"formula": "LaGaO3", "space_group": "Pnma", "lattice_lengths_A": [5.491, 7.771, 5.51], "face": "(110)", "cells_in_the_ending": 1, "outer_planes_before_relaxing": "LaO, O₂ at 0.3 Å, Ga₂ at 1.4 Å, LaO₃ at 2.4 Å (the cut goes through a plane of LaO₃, and leaves it partly filled, with LaO)", "on_the_relaxed_bare_face": "each element's outermost atom lies at a depth of 0.0 Å for O, 0.1 Å for La and 1.1 Å for Ga", "hse06_gap_eV": 5.5, "r2scan_rvv10_gap_without_spin_orbit_coupling_eV": 4.46, "spin_orbit_coupling_included": true, "bare_ionisation_energy_eV": 7.07, "bare_electron_affinity_eV": 1.57}, "film": {"formula": "BeO", "space_group": "P6_3mc", "lattice_lengths_A": [2.689, 2.689, 4.366], "face": "(0001)A", "cells_in_the_ending": 4, "outer_planes_before_relaxing": "O, Be₄ at 1.7 Å, O₄ at 2.2 Å", "on_the_relaxed_bare_face": "each element's outermost atom lies at a depth of 0.0 Å for O and 1.0 Å for Be", "note": "The lattice lengths are the unstrained crystal's, and the bare levels the strained film's.", "hse06_gap_eV": 9.59, "r2scan_rvv10_gap_without_spin_orbit_coupling_eV": 8.51, "spin_orbit_coupling_included": false, "bare_ionisation_energy_eV": 9.7, "bare_electron_affinity_eV": 0.1}, "fit": "8 cells of BeO(0001)A on 1 of LaGaO₃(110), with [11-20] along [001], in 52.4 Å² and 234 atoms; the film is strained by +2.5% and +2.2% in the plane and −0.7% along its normal", "values": {"valence_offset_eV": -3.48, "conduction_offset_eV": 0.61, "work_of_separation_J_per_m2": 2.6, "shortest_distance_across_A": 1.51, "interface_dipole_eV": -0.85, "alignment": "straddling (type I), with the lower conduction edge in LaGaO₃ and the higher valence edge in LaGaO₃"}, "standard_errors": {"work_of_separation_J_per_m2": 0.05, "valence_offset_eV": 0.2, "conduction_offset_eV": 0.2, "interface_dipole_eV": 0.2}, "definitions": {"valence_offset_eV": "The film's valence edge less the substrate's.", "conduction_offset_eV": "The film's conduction edge less the substrate's.", "work_of_separation_J_per_m2": "The energy to part the interface into two relaxed slabs, with the film still strained.", "shortest_distance_across_A": "The shortest distance between an atom of the substrate and one of the film.", "interface_dipole_eV": "How far joining raises the film's levels against the substrate's, from where a common vacuum level puts them.", "standard_errors": "Rough allowances for tied endings, a field in a slab, charge in r²SCAN's bands or a semimetal's gap on the k-mesh. They aren't statistical, and leave out the method's own error."}, "search": ["the learned potential PET-MAD, with D3's dispersion, relaxed 96 placings of 6 pairs of endings, and has a work of separation of 2.97 J/m² for this one", "LaGaO₃ ends, before relaxing and in one cell of its face, in LaO, O₂ at 0.3 Å, Ga₂ at 1.4 Å, LaO₃ at 2.4 Å (the cut goes through a plane of LaO₃, and leaves it partly filled, with LaO)", "BeO(0001)A is made neutral by a partly filled outer plane, and ends, before relaxing and in 4 cells of its face, in O, Be₄ at 1.7 Å, O₄ at 2.2 Å"], "other_endings": ["in the same DFT with LaGaO₃ ending in LaO₂, O at 0.4 Å, Ga₂ at 1.2 Å, LaO₃ at 2.2 Å (the cut goes through a plane of La₂O₅, and leaves it partly filled, with LaO₂), which ranks 0.03 J/m² behind: valence offset −3.61 eV, conduction offset +0.48 eV, dipole −0.88 eV and work of separation 2.55 J/m², with a bare ionisation energy of 6.97 eV for LaGaO₃ and Be–O nearest across (its joined cell's furthest atom, of Be, moved 0.77 Å; less sure, for a field in a slab, states deep in a bare slab's gap and a rearranged bare slab)", "in the same DFT with LaGaO₃ ending in LaO₂, O at 0.3 Å, Ga₂ at 1.2 Å, LaO₃ at 2.2 Å (the cut goes through a plane of La₂O₅, and leaves it partly filled, with LaO₂), which ranks 0.04 J/m² behind: valence offset −3.63 eV, conduction offset +0.46 eV, dipole −0.97 eV and work of separation 2.50 J/m², with a bare ionisation energy of 7.04 eV for LaGaO₃ and Be–O nearest across (its joined cell's furthest atom, of O, moved 2.79 Å; less sure, for a field in a slab, states deep in a bare slab's gap, a rearranged joined cell and a rearranged bare slab)", "another pair of endings ties with the first, in this ranking or in the potential's alone, so its values could have come first"], "bonding": "shortest distance across 1.51 Å (Be–O, the film's atom first); contacts within 1.17 times their covalent radii and 0.7 Å of both atoms' shortest: Be–O 5.7 per nm² at 1.51–1.52 Å, O–Ga 3.8 per nm² at 1.86–1.90 Å, O–La 11.4 per nm² at 2.48–3.17 Å, Be–La 3.8 per nm² at 2.85–3.23 Å", "structure": {"cell_A": [[5.51, 0.0, 0.0], [0.0, 9.515, 0.0], [0.0, 0.0, 53.76]], "symbols": "O La O O Ga Ga O La O O O O La O Ga Ga O La O O O O La O Ga Ga O La O O O O La O Ga Ga O La O O O O La O Ga Ga O La O O O O La O Ga Ga O La O O O O La O Ga Ga O La O O O O La O Ga Ga O La O O O O La O Ga Ga O O La O O O O Be Be Be Be O O O O Be Be Be Be O O O O Be Be Be Be O O O O Be Be Be Be O O O O Be Be Be Be O O O O Be Be Be Be O O O O Be Be Be Be O O O O Be Be Be Be O O O O Be Be Be Be O O O O Be Be Be Be O O O O Be Be Be Be O O O O Be Be Be Be O O O O Be Be Be Be O O O O Be Be Be Be O O O O Be Be Be Be O O O O Be Be Be Be O O O O Be Be Be Be O O O O Be Be Be Be O", "substrate_atoms": 90, "positions_from_the_learned_potential_A": [[4.76, 4.14, 7.39], [0.14, 6.25, 7.26], [2.41, 6.04, 7.13], [4.61, 8.41, 7.2], [3.1, 4.71, 8.18], [5.48, 9.45, 8.38], [4.12, 5.89, 9.28], [2.92, 7.91, 9.21], [1.24, 1.1, 9.02], [3.03, 3.27, 9.4], [0.55, 7.94, 9.4], [4.08, 0.53, 9.48], [0.02, 3.22, 9.43], [1.29, 5.3, 9.49], [0.04, 6.35, 10.53], [2.73, 1.59, 10.33], [4.1, 7.42, 11.34], [5.49, 0.0, 11.56], [1.48, 2.62, 11.5], [5.12, 4.75, 11.58], [2.37, 0.03, 11.55], [4.23, 2.11, 11.62], [2.72, 4.79, 11.59], [1.33, 6.92, 11.85], [2.76, 7.94, 12.68], [0.0, 3.18, 12.68], [4.28, 8.88, 13.52], [2.78, 1.53, 13.7], [1.23, 4.29, 13.76], [3.14, 6.33, 13.76], [0.38, 1.63, 13.84], [3.99, 3.66, 13.85], [0.03, 6.42, 13.9], [1.52, 8.58, 14.09], [0.0, 0.01, 14.92], [2.76, 4.77, 14.92], [3.99, 0.95, 15.76], [5.48, 3.11, 15.94], [1.52, 5.88, 16.0], [5.13, 7.91, 16.0], [2.37, 3.21, 16.08], [4.28, 5.24, 16.09], [2.73, 8.01, 16.14], [1.23, 0.65, 16.33], [2.76, 1.59, 17.17], [0.0, 6.35, 17.17], [4.28, 2.54, 18.0], [2.78, 4.69, 18.19], [1.23, 7.46, 18.24], [3.14, 9.49, 18.25], [0.38, 4.79, 18.33], [3.99, 6.82, 18.33], [0.03, 0.08, 18.39], [1.52, 2.24, 18.57], [0.0, 3.18, 19.41], [2.76, 7.94, 19.41], [3.99, 4.12, 20.24], [5.48, 6.28, 20.43], [1.52, 9.05, 20.48], [5.13, 1.56, 20.49], [2.37, 6.38, 20.57], [4.28, 8.41, 20.57], [2.73, 1.66, 20.63], [1.23, 3.82, 20.81], [2.73, 4.76, 21.66], [0.02, 9.5, 21.7], [4.18, 5.72, 22.56], [2.8, 7.95, 22.79], [1.31, 1.08, 22.66], [3.12, 3.14, 22.68], [0.42, 7.85, 22.64], [4.04, 0.51, 22.8], [0.01, 3.14, 22.84], [1.42, 5.26, 23.02], [0.04, 6.37, 23.78], [2.78, 1.55, 23.95], [4.26, 7.35, 24.87], [5.5, 0.11, 25.36], [1.49, 2.69, 24.84], [5.12, 4.77, 25.1], [2.42, 9.43, 24.89], [4.29, 2.24, 24.95], [2.72, 4.74, 25.04], [1.49, 6.88, 25.05], [2.78, 7.98, 26.13], [0.13, 3.1, 26.06], [1.09, 4.24, 27.21], [3.07, 6.18, 27.19], [0.01, 6.45, 26.88], [1.33, 8.45, 27.23], [0.06, 7.89, 46.63], [4.2, 5.52, 46.63], [2.82, 7.89, 46.63], [4.19, 8.39, 46.13], [5.31, 6.46, 46.14], [1.44, 8.69, 46.24], [3.08, 6.46, 46.14], [4.19, 8.71, 44.56], [0.08, 6.3, 44.56], [1.44, 8.69, 44.51], [2.8, 6.3, 44.56], [1.44, 5.52, 44.02], [0.09, 7.91, 44.02], [4.19, 5.48, 44.02], [2.78, 7.91, 44.02], [1.44, 5.52, 42.39], [0.06, 7.9, 42.39], [4.19, 5.52, 42.39], [2.82, 7.9, 42.39], [4.2, 8.69, 41.87], [0.06, 6.31, 41.87], [1.44, 8.69, 41.87], [2.82, 6.31, 41.87], [4.2, 8.69, 40.22], [0.06, 6.31, 40.22], [1.44, 8.69, 40.22], [2.82, 6.31, 40.22], [1.44, 5.52, 39.7], [0.06, 7.89, 39.7], [4.19, 5.52, 39.7], [2.82, 7.89, 39.7], [1.44, 5.52, 38.05], [0.06, 7.9, 38.05], [4.19, 5.52, 38.05], [2.82, 7.9, 38.05], [4.2, 8.69, 37.53], [0.06, 6.31, 37.53], [1.44, 8.69, 37.53], [2.82, 6.31, 37.53], [4.2, 8.69, 35.88], [0.06, 6.31, 35.88], [1.44, 8.69, 35.88], [2.82, 6.31, 35.88], [1.44, 5.52, 35.36], [0.06, 7.89, 35.36], [4.19, 5.52, 35.36], [2.82, 7.89, 35.36], [1.44, 5.52, 33.71], [0.06, 7.9, 33.71], [4.19, 5.52, 33.71], [2.82, 7.9, 33.71], [4.2, 8.69, 33.19], [0.06, 6.31, 33.19], [1.44, 8.69, 33.19], [2.82, 6.31, 33.19], [4.19, 8.71, 31.55], [0.07, 6.3, 31.45], [1.44, 8.7, 31.54], [2.82, 6.31, 31.56], [1.54, 5.47, 31.05], [0.05, 8.03, 31.04], [4.13, 5.49, 31.1], [2.82, 7.91, 30.98], [1.45, 5.54, 29.41], [0.04, 7.89, 29.42], [4.23, 5.49, 29.43], [2.82, 7.88, 29.37], [4.15, 8.71, 28.73], [0.09, 6.33, 29.71], [1.45, 8.66, 28.75], [2.85, 6.34, 28.72], [4.2, 8.64, 27.19], [2.81, 3.14, 46.63], [1.44, 0.76, 46.63], [0.07, 3.14, 46.63], [1.44, 3.63, 46.13], [2.56, 1.7, 46.14], [4.2, 3.93, 46.24], [0.32, 1.7, 46.14], [1.44, 3.95, 44.56], [2.84, 1.54, 44.56], [4.19, 3.93, 44.51], [0.05, 1.54, 44.56], [4.2, 0.76, 44.02], [2.85, 3.15, 44.02], [1.44, 0.72, 44.02], [0.03, 3.15, 44.02], [4.19, 0.76, 42.39], [2.82, 3.14, 42.39], [1.44, 0.76, 42.39], [0.06, 3.14, 42.39], [1.44, 3.93, 41.87], [2.82, 1.55, 41.87], [4.2, 3.93, 41.87], [0.06, 1.55, 41.87], [1.44, 3.93, 40.22], [2.82, 1.55, 40.22], [4.2, 3.93, 40.22], [0.06, 1.55, 40.22], [4.19, 0.76, 39.7], [2.82, 3.14, 39.7], [1.44, 0.76, 39.7], [0.06, 3.14, 39.7], [4.19, 0.76, 38.05], [2.82, 3.14, 38.05], [1.44, 0.76, 38.05], [0.06, 3.14, 38.05], [1.44, 3.93, 37.53], [2.82, 1.55, 37.53], [4.2, 3.93, 37.53], [0.06, 1.55, 37.53], [1.44, 3.93, 35.88], [2.82, 1.55, 35.88], [4.2, 3.93, 35.88], [0.06, 1.55, 35.88], [4.19, 0.76, 35.36], [2.82, 3.14, 35.36], [1.44, 0.76, 35.36], [0.06, 3.14, 35.36], [4.19, 0.76, 33.71], [2.82, 3.14, 33.71], [1.44, 0.76, 33.71], [0.06, 3.14, 33.71], [1.44, 3.93, 33.19], [2.82, 1.55, 33.19], [4.2, 3.93, 33.19], [0.06, 1.55, 33.19], [1.45, 3.92, 31.55], [2.81, 1.55, 31.51], [4.18, 3.91, 31.52], [0.07, 1.54, 31.54], [4.21, 0.76, 31.0], [2.79, 3.12, 31.04], [1.42, 0.75, 31.0], [0.09, 3.1, 31.03], [4.18, 0.78, 29.36], [2.81, 3.14, 29.31], [1.45, 0.76, 29.34], [0.05, 3.15, 29.4], [1.35, 4.0, 28.71], [2.81, 1.53, 29.13], [4.2, 3.91, 29.24], [0.06, 1.56, 28.71], [0.05, 1.65, 27.2]], "relaxed_positions_A": [[4.76, 4.14, 7.39], [0.14, 6.25, 7.26], [2.41, 6.04, 7.13], [4.61, 8.41, 7.2], [3.1, 4.71, 8.18], [5.48, 9.45, 8.38], [4.12, 5.89, 9.28], [2.92, 7.91, 9.21], [1.24, 1.1, 9.02], [3.03, 3.27, 9.4], [0.55, 7.94, 9.4], [4.08, 0.53, 9.48], [0.02, 3.22, 9.43], [1.29, 5.3, 9.49], [0.04, 6.35, 10.53], [2.73, 1.59, 10.33], [4.1, 7.42, 11.34], [5.49, 0.0, 11.56], [1.48, 2.62, 11.5], [5.12, 4.75, 11.58], [2.37, 0.03, 11.55], [4.23, 2.11, 11.62], [2.72, 4.79, 11.59], [1.33, 6.92, 11.85], [2.76, 7.94, 12.68], [0.0, 3.18, 12.68], [4.28, 8.88, 13.52], [2.78, 1.53, 13.7], [1.23, 4.29, 13.76], [3.14, 6.33, 13.76], [0.38, 1.63, 13.84], [3.99, 3.66, 13.85], [0.03, 6.42, 13.9], [1.52, 8.58, 14.09], [0.0, 0.01, 14.92], [2.76, 4.77, 14.92], [3.99, 0.95, 15.76], [5.48, 3.11, 15.94], [1.52, 5.88, 16.0], [5.13, 7.91, 16.0], [2.37, 3.21, 16.08], [4.28, 5.24, 16.09], [2.73, 8.01, 16.14], [1.23, 0.65, 16.33], [2.76, 1.59, 17.17], [0.0, 6.35, 17.17], [4.28, 2.54, 18.0], [2.78, 4.69, 18.19], [1.23, 7.46, 18.24], [3.14, 9.49, 18.25], [0.38, 4.79, 18.33], [3.99, 6.82, 18.33], [0.03, 0.08, 18.39], [1.52, 2.24, 18.57], [0.0, 3.18, 19.41], [2.76, 7.94, 19.41], [3.99, 4.12, 20.24], [5.48, 6.28, 20.43], [1.52, 9.05, 20.48], [5.13, 1.56, 20.49], [2.37, 6.38, 20.57], [4.28, 8.41, 20.57], [2.73, 1.66, 20.63], [1.23, 3.82, 20.81], [2.72, 4.77, 21.62], [0.02, 9.5, 21.68], [4.12, 5.74, 22.62], [2.79, 7.97, 22.74], [1.32, 1.08, 22.68], [3.11, 3.16, 22.72], [0.41, 7.89, 22.69], [4.08, 0.53, 22.86], [-0.0, 3.14, 22.8], [1.38, 5.27, 22.99], [0.04, 6.38, 23.77], [2.78, 1.56, 23.95], [4.27, 7.38, 24.9], [5.5, 0.13, 25.28], [1.46, 2.69, 24.86], [5.13, 4.78, 25.09], [2.41, 9.44, 24.92], [4.25, 2.26, 25.0], [2.74, 4.72, 24.92], [1.51, 6.88, 25.06], [2.78, 7.98, 26.12], [0.1, 3.1, 26.07], [0.97, 4.24, 27.29], [3.08, 6.11, 27.23], [-0.0, 6.45, 26.83], [1.34, 8.43, 27.27], [0.07, 7.87, 46.67], [4.21, 5.49, 46.67], [2.83, 7.87, 46.67], [4.21, 8.36, 46.17], [5.33, 6.43, 46.18], [1.45, 8.66, 46.28], [3.09, 6.43, 46.18], [4.21, 8.68, 44.6], [0.09, 6.27, 44.6], [1.45, 8.66, 44.55], [2.81, 6.27, 44.6], [1.45, 5.49, 44.06], [0.1, 7.89, 44.06], [4.21, 5.45, 44.06], [2.8, 7.89, 44.06], [1.45, 5.49, 42.43], [0.07, 7.87, 42.43], [4.21, 5.49, 42.43], [2.83, 7.87, 42.43], [4.21, 8.66, 41.91], [0.07, 6.28, 41.91], [1.45, 8.66, 41.91], [2.83, 6.28, 41.91], [4.21, 8.66, 40.26], [0.07, 6.28, 40.26], [1.45, 8.66, 40.26], [2.83, 6.28, 40.26], [1.45, 5.49, 39.74], [0.07, 7.87, 39.74], [4.21, 5.49, 39.74], [2.83, 7.87, 39.74], [1.45, 5.49, 38.09], [0.07, 7.87, 38.09], [4.21, 5.49, 38.09], [2.83, 7.87, 38.09], [4.21, 8.66, 37.57], [0.07, 6.28, 37.57], [1.45, 8.66, 37.57], [2.83, 6.28, 37.57], [4.21, 8.66, 35.92], [0.07, 6.28, 35.92], [1.45, 8.66, 35.92], [2.83, 6.28, 35.92], [1.45, 5.49, 35.4], [0.07, 7.87, 35.4], [4.21, 5.49, 35.4], [2.83, 7.87, 35.4], [1.45, 5.49, 33.75], [0.07, 7.87, 33.75], [4.21, 5.49, 33.75], [2.83, 7.87, 33.75], [4.21, 8.66, 33.23], [0.07, 6.28, 33.23], [1.45, 8.66, 33.23], [2.83, 6.28, 33.23], [4.2, 8.68, 31.61], [0.08, 6.28, 31.54], [1.45, 8.67, 31.6], [2.84, 6.28, 31.62], [1.54, 5.45, 31.09], [0.06, 7.99, 31.07], [4.15, 5.46, 31.13], [2.83, 7.88, 31.0], [1.47, 5.52, 29.48], [0.05, 7.86, 29.48], [4.25, 5.46, 29.5], [2.83, 7.85, 29.42], [4.14, 8.68, 28.73], [0.1, 6.3, 29.67], [1.46, 8.63, 28.76], [2.85, 6.31, 28.72], [4.18, 8.63, 27.22], [2.83, 3.11, 46.67], [1.45, 0.74, 46.67], [0.08, 3.11, 46.67], [1.45, 3.6, 46.17], [2.57, 1.67, 46.18], [4.21, 3.9, 46.28], [0.34, 1.67, 46.18], [1.45, 3.92, 44.6], [2.85, 1.51, 44.6], [4.21, 3.9, 44.55], [0.06, 1.51, 44.6], [4.21, 0.73, 44.06], [2.86, 3.13, 44.06], [1.45, 0.69, 44.06], [0.04, 3.13, 44.06], [4.21, 0.73, 42.43], [2.83, 3.11, 42.43], [1.45, 0.73, 42.43], [0.07, 3.11, 42.43], [1.45, 3.9, 41.91], [2.83, 1.53, 41.91], [4.21, 3.9, 41.91], [0.07, 1.53, 41.91], [1.45, 3.9, 40.26], [2.83, 1.52, 40.26], [4.21, 3.9, 40.26], [0.07, 1.52, 40.26], [4.21, 0.73, 39.74], [2.83, 3.11, 39.74], [1.45, 0.73, 39.74], [0.07, 3.11, 39.74], [4.21, 0.73, 38.09], [2.83, 3.11, 38.09], [1.45, 0.73, 38.09], [0.07, 3.11, 38.09], [1.45, 3.9, 37.57], [2.83, 1.53, 37.57], [4.21, 3.9, 37.57], [0.07, 1.53, 37.57], [1.45, 3.9, 35.92], [2.83, 1.52, 35.92], [4.21, 3.9, 35.92], [0.07, 1.52, 35.92], [4.21, 0.73, 35.4], [2.83, 3.11, 35.4], [1.45, 0.73, 35.4], [0.07, 3.11, 35.4], [4.21, 0.73, 33.75], [2.83, 3.11, 33.75], [1.45, 0.73, 33.75], [0.07, 3.11, 33.75], [1.45, 3.9, 33.23], [2.83, 1.53, 33.23], [4.21, 3.9, 33.23], [0.07, 1.53, 33.23], [1.46, 3.89, 31.61], [2.82, 1.53, 31.57], [4.19, 3.89, 31.6], [0.08, 1.52, 31.6], [4.22, 0.73, 31.03], [2.8, 3.1, 31.06], [1.44, 0.72, 31.02], [0.09, 3.08, 31.07], [4.18, 0.75, 29.41], [2.84, 3.12, 29.35], [1.47, 0.74, 29.39], [0.06, 3.12, 29.47], [1.32, 3.99, 28.74], [2.82, 1.51, 29.11], [4.23, 3.89, 29.19], [0.07, 1.53, 28.71], [0.05, 1.65, 27.23]], "largest_force_eV_per_A": 0.054}, "notes_on_the_results": {"warnings": ["The slab of LaGaO₃ carries a field, by which its levels are put 0.13 eV higher at the interface than in its middle. The values are less sure for that.", "LaGaO₃'s bare levels, and so the dipole, are those of its partly filled plane, and may be far from a real surface's. So may the line-up, where the crystals hardly bond.", "The slab of BeO carries a field, by which its levels are put 1.25 eV higher at the interface than in its middle. The values are less sure for that.", "Alone, the slab of BeO has states deep in its gap, as a face that isn't fully reconstructed does. Its bare levels, the dipole and the work may therefore be far from a real surface's, and so may the line-up where the crystals hardly bond.", "The joined cell has rearranged, moving an atom of O in BeO by 2.7 Å, and another search could end elsewhere.", "Alone, the slab of BeO has rearranged, moving an atom of O by 1.7 Å. Its bare levels are that slab's, and the work is measured against it."]}, "run_times": ["structure search with the learned potential PET-MAD and D3 (234 atoms): 1,072 s on 16 vCPUs (AMD EPYC).", "r²SCAN+rVV10 potentials and edges of a bulk crystal in our DFT code, 2 runs (4 to 20 atoms): 3 to 6 s each on 16 vCPUs (AMD EPYC).", "HSE06 band edges of a bulk crystal in our DFT code (20 atoms): 12 s on 60 vCPUs (AMD EPYC).", "HSE06 band edges of a bulk crystal in our DFT code (4 atoms): 4 s on 16 vCPUs (AMD EPYC).", "r²SCAN+rVV10 relaxation of a slab in our DFT code, 7 runs (90 to 234 atoms): 112 to 1,156 s each on 16 vCPUs (Intel Xeon).", "r²SCAN+rVV10 single point of a slab in our DFT code, 7 runs (90 to 234 atoms): 56 to 326 s each on 16 vCPUs (Intel Xeon)."]}